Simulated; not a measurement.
{"material": "amorphous Sr₅₂Si₃₆Ta₁₂ oxynitride with 15% N", "family": "silicate, aluminate and oxynitride glasses", "design": {"Al": 0, "Mg": 0, "Sr": 52, "La": 0, "Y": 0, "Sc": 0, "Ta": 12, "Ti": 0, "nitrogen": 15}, "nominal_atomic_percent": {"Sr": 21.38, "Si": 14.8, "Ta": 4.93, "O": 50.06, "N": 8.83}, "method": "One small cell of this glass, which a learned potential quenched from the melt. r²SCAN in the DFT code relaxed the atoms without spin, in a cell whose volume the potential had set, and HSE06 was run on the result. A gap lies between a cell's highest filled and lowest empty levels at Γ, so tail and defect states count. The formation energy is from the elements' crystals and O₂ and N₂ molecules, with no correction. The quench is many orders of magnitude faster than any real melt's, and the glass has no hydrogen or pores, so a deposited film may be denser or lighter. This composition may crystallise, unmix or lose nitrogen when it is really melted.", "check_against_measurements": "None of these values has been checked against measurements.", "atoms_in_the_cell": {"N": 7, "O": 38, "Si": 12, "Sr": 17, "Ta": 3}, "shows_crystalline_order": false, "formation_energy_ev_per_atom": -2.842, "r2scan_gap_ev": 3.192, "hse06_gap_ev": 4.029, "relaxation": {"converged": true, "steps": 7, "energy_change_ev": -0.173, "largest_force_left_ev_per_angstrom": 0.05}, "structure_from_the_learned_potential": {"cubic_cell_side_angstrom": 10.624, "positions_angstrom": {"N": [[1.61, 0.533, 6.853], [4.278, 7.11, 4.638], [7.426, 7.81, 9.255], [8.838, 4.187, 7.761], [6.355, 8.901, 5.331], [9.007, 5.27, 10.463], [8.324, 7.928, 1.581]], "O": [[7.041, 3.415, 6.112], [0.187, 8.946, 2.618], [3.75, 1.618, 5.451], [0.62, 5.003, 8.838], [1.452, 10.144, 10.465], [10.531, 1.372, 2.284], [6.104, 2.899, 0.785], [5.933, 1.744, 8.944], [10.346, 8.166, 10.093], [10.009, 2.838, 9.791], [7.808, 4.214, 3.647], [2.831, 6.272, 8.093], [3.375, 5.132, 10.4], [5.194, 6.405, 2.04], [5.421, 10.338, 3.39], [6.025, 4.895, 8.025], [8.543, 9.737, 3.488], [2.539, 10.07, 4.441], [1.184, 5.58, 6.152], [10.611, 4.039, 2.458], [2.526, 5.984, 2.922], [7.582, 0.834, 0.131], [6.901, 1.793, 3.986], [2.485, 3.689, 7.467], [2.139, 7.471, 10.438], [2.308, 2.534, 2.476], [1.513, 8.764, 8.231], [5.217, 3.857, 4.265], [10.115, 10.545, 8.379], [4.646, 7.379, 9.645], [0.603, 2.693, 4.532], [10.619, 9.045, 6.162], [3.693, 8.467, 2.568], [3.974, 9.689, 6.339], [4.892, 0.548, 0.569], [8.177, 0.344, 5.993], [7.531, 6.084, 6.215], [9.409, 7.178, 4.044]], "Si": [[7.395, 4.752, 7.154], [0.728, 2.664, 2.893], [1.737, 5.117, 7.608], [9.325, 8.337, 2.906], [6.729, 3.353, 4.485], [9.7, 4.347, 9.181], [1.245, 8.694, 9.813], [3.904, 6.844, 2.937], [0.632, 9.901, 7.396], [6.073, 1.482, 10.538], [3.288, 6.547, 9.665], [2.923, 0.287, 5.856]], "Sr": [[9.636, 10.382, 0.613], [6.918, 6.492, 3.808], [1.428, 1.835, 8.951], [8.576, 3.089, 1.432], [8.297, 1.6, 8.159], [5.749, 8.833, 0.672], [10.477, 0.383, 4.669], [5.248, 7.258, 7.277], [5.832, 5.145, 10.52], [8.439, 8.365, 6.934], [2.772, 3.995, 4.736], [1.264, 5.313, 0.965], [1.315, 7.615, 4.635], [4.722, 1.999, 2.641], [2.308, 10.433, 2.017], [9.769, 4.693, 5.067], [4.778, 2.88, 7.289]], "Ta": [[8.71, 7.209, 10.445], [7.141, 10.465, 4.525], [4.506, 9.021, 4.561]]}}, "structure_relaxed_by_dft": {"cubic_cell_side_angstrom": 10.624, "positions_angstrom": {"N": [[1.57, 0.546, 6.843], [4.287, 7.135, 4.659], [7.464, 7.727, 9.291], [8.867, 4.219, 7.736], [6.379, 8.902, 5.337], [9.063, 5.261, 10.467], [8.252, 7.91, 1.613]], "O": [[7.085, 3.425, 6.105], [0.186, 8.875, 2.585], [3.695, 1.631, 5.428], [0.642, 4.98, 8.82], [1.437, 10.176, 10.446], [10.523, 1.342, 2.275], [6.114, 2.908, 0.797], [5.911, 1.774, 8.955], [10.357, 8.186, 10.106], [10.012, 2.82, 9.738], [7.798, 4.214, 3.636], [2.834, 6.286, 8.077], [3.296, 5.155, 10.421], [5.177, 6.388, 2.069], [5.426, 10.342, 3.408], [6.044, 4.882, 8.034], [8.571, 9.719, 3.488], [2.515, 10.053, 4.455], [1.193, 5.546, 6.142], [0.038, 4.007, 2.385], [2.521, 6.021, 2.962], [7.6, 0.873, 0.099], [6.896, 1.789, 4.009], [2.536, 3.697, 7.46], [2.166, 7.532, 10.413], [2.313, 2.445, 2.486], [1.485, 8.771, 8.205], [5.219, 3.847, 4.317], [10.072, 10.517, 8.369], [4.658, 7.329, 9.644], [0.585, 2.688, 4.496], [10.589, 9.058, 6.149], [3.73, 8.483, 2.586], [3.988, 9.742, 6.358], [4.927, 0.544, 0.575], [8.175, 0.354, 5.976], [7.51, 6.107, 6.228], [9.415, 7.141, 4.045]], "Si": [[7.405, 4.768, 7.151], [0.735, 2.629, 2.858], [1.758, 5.108, 7.6], [9.324, 8.282, 2.892], [6.736, 3.348, 4.488], [9.718, 4.35, 9.169], [1.241, 8.724, 9.789], [3.908, 6.861, 2.963], [0.601, 9.905, 7.387], [6.085, 1.499, 10.546], [3.269, 6.554, 9.654], [2.895, 0.301, 5.854]], "Sr": [[9.626, 10.424, 0.547], [6.888, 6.498, 3.848], [1.468, 1.875, 8.956], [8.592, 3.13, 1.399], [8.285, 1.624, 8.155], [5.765, 8.819, 0.689], [10.452, 0.397, 4.673], [5.281, 7.208, 7.31], [5.781, 5.147, 10.55], [8.436, 8.406, 6.986], [2.761, 3.939, 4.751], [1.188, 5.469, 0.994], [1.309, 7.612, 4.688], [4.719, 1.989, 2.653], [2.276, 10.354, 2.014], [9.764, 4.687, 5.044], [4.823, 2.865, 7.228]], "Ta": [[8.748, 7.187, 10.484], [7.15, 10.446, 4.505], [4.506, 9.045, 4.585]]}}, "run_times": ["a learned potential's quench at 7 K/ps in LAMMPS, 4 melts to a run, 4 runs (398 to 404 atoms): 4,864 to 5,035 s each on 4 vCPUs (AMD EPYC).", "a learned potential's quench of 6 small cells in LAMMPS (80 atoms): 315 s on 4 vCPUs (AMD EPYC).", "r²SCAN relaxation, 6 runs (77 to 81 atoms): 35 to 94 s each on 16 vCPUs (AMD EPYC, Intel Xeon).", "r²SCAN single point, 6 runs (77 to 81 atoms): 10 to 16 s each on 16 vCPUs (AMD EPYC, Intel Xeon).", "HSE06 single point, 6 runs (77 to 81 atoms): 17 to 32 s each on 16 vCPUs (AMD EPYC, Intel Xeon)."]}